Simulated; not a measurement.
{"material": "P6₃/mmc SrIn₂P₂(0001) on P2/c InNbO₄(010)", "family": "junctions of semiconductors and insulators", "design": {"substrate": "InNbO4", "film": "SrIn2P2", "fit": 1}, "method": "One abrupt interface between two stoichiometric slabs in vacuum, at 0 K, with the film strained to the substrate. Indices are on the axes of each space group's standard setting. Each crystal was relaxed beforehand in r²SCAN+rVV10 in VASP. The learned potential PET-MAD ranked its faces and endings, and with D3 chose the arrangement, and but for magnetic metals and some other magnets set the film's thinning and inner displacements and each slab's far face, which DFT holds as they are. r²SCAN+rVV10 in our DFT code (PAW, 480 eV, dipole correction) relaxed up to 6 Å on each side of the interface, and the same atoms of each slab alone, for up to three pairs of endings. The values are those of the pair with the highest work of separation less the cost of its two cuts, which is the potential's less what the bare slabs gain in DFT. Band edges are those of the unstrained bulk crystals in HSE06, plus any spin–orbit shift from r²SCAN in VASP, lined up by the atoms' potentials in each slab's middle, and followed to the interface along any field there.", "check_against_measurements": {"summary": "The valence offsets were compared with published measurements on 103 pairs, whatever face was measured, and the conduction offsets on 40, many of them derived from measured gaps. They were 0.91 and 0.93 eV off (root mean square). Half of the valence offsets were within 0.38 eV, but 19 missed by over 1 eV, and the worst by 3.9 eV. Sorted afterwards, those with a face that is said to be made neutral by a partly filled plane, or with a warning of a field, did no better than predicting no change, and those with a gap of over 6 eV were about 1.2 eV off. The work and the dipole are unchecked. About a fifth of the library was added after this comparison: most of its magnets, ordered alloys and semimetals, every crystal of over 24 atoms, and those with Pr, Nd or a noble gas.", "properties": {"valence offset": {"bar": "missed, with a mean error in a change of 0.92 eV, against a bar of 0.35 and 1.76 for predicting no change", "least_change_taken_as_resolved": "0.95 eV"}, "conduction offset": {"bar": "missed, with a mean error in a change of 0.70 eV, against a bar of 0.35 and 1.42 for predicting no change", "least_change_taken_as_resolved": "0.95 eV"}}}, "warnings": ["Nothing tests how far the two crystals would react in time, or whether this interface could be grown. Other faces, endings or oxygen contents can give very different values."], "caution": "Some of these results are doubtful; see the notes after them.", "substrate": {"formula": "InNbO4", "space_group": "P2/c", "lattice_lengths_A": [4.849, 5.783, 5.146], "face": "(010)", "cells_in_the_ending": 1, "outer_planes_before_relaxing": "O₂, In at 0.4 Å, Nb at 1.2 Å, O₂ at 1.6 Å", "on_the_relaxed_bare_face": "each element's outermost atom lies at a depth of 0.0 Å for O, 0.6 Å for In and 1.1 Å for Nb", "hse06_gap_eV": 4.87, "r2scan_rvv10_gap_without_spin_orbit_coupling_eV": 3.82, "spin_orbit_coupling_included": true, "bare_ionisation_energy_eV": 8.0, "bare_electron_affinity_eV": 3.14}, "film": {"formula": "SrIn2P2", "space_group": "P6_3/mmc", "lattice_lengths_A": [4.108, 4.108, 17.88], "face": "(0001)", "cells_in_the_ending": 1, "outer_planes_before_relaxing": "In, P at 1.1 Å", "on_the_relaxed_bare_face": "each element's outermost atom lies at a depth of 0.0 Å for In, 1.6 Å for P and 3.6 Å for Sr", "note": "The lattice lengths are the unstrained crystal's, and the bare levels the strained film's.", "hse06_gap_eV": 1.0, "r2scan_rvv10_gap_without_spin_orbit_coupling_eV": 0.78, "spin_orbit_coupling_included": true, "bare_ionisation_energy_eV": 4.54, "bare_electron_affinity_eV": 3.54}, "fit": "5 cells of SrIn₂P₂(0001) on 3 of InNbO₄(010), with [1-100] along [10-1], in 74.9 Å² and 219 atoms; the film is strained by +4.5% and −1.9% in the plane and −0.7% along its normal", "values": {"valence_offset_eV": 3.57, "conduction_offset_eV": -0.3, "work_of_separation_J_per_m2": 1.27, "shortest_distance_across_A": 2.13, "interface_dipole_eV": 0.11, "alignment": "straddling (type I), with the lower conduction edge in SrIn₂P₂ and the higher valence edge in SrIn₂P₂"}, "standard_errors": {"valence_offset_eV": 0.09, "conduction_offset_eV": 0.09, "interface_dipole_eV": 0.09}, "definitions": {"valence_offset_eV": "The film's valence edge less the substrate's.", "conduction_offset_eV": "The film's conduction edge less the substrate's.", "work_of_separation_J_per_m2": "The energy to part the interface into two relaxed slabs, with the film still strained.", "shortest_distance_across_A": "The shortest distance between an atom of the substrate and one of the film.", "interface_dipole_eV": "How far joining raises the film's levels against the substrate's, from where a common vacuum level puts them.", "standard_errors": "Rough allowances for tied endings, a field in a slab, charge in r²SCAN's bands or a semimetal's gap on the k-mesh. They aren't statistical, and leave out the method's own error."}, "search": ["the learned potential PET-MAD, with D3's dispersion, relaxed 32 placings, and has a work of separation of 1.38 J/m² for this one", "InNbO₄ ends, before relaxing and in one cell of its face, in O₂, In at 0.4 Å, Nb at 1.2 Å, O₂ at 1.6 Å", "SrIn₂P₂ ends, before relaxing and in one cell of its face, in In, P at 1.1 Å"], "other_endings": [], "bonding": "shortest distance across 2.13 Å (In–O, the film's atom first); contacts within 1.17 times their covalent radii and 0.7 Å of both atoms' shortest: In–O 5.3 per nm² at 2.13–2.36 Å, In–In 2.7 per nm² at 2.66–2.75 Å", "structure": {"cell_A": [[4.941, 5.145, 0.0], [-9.606, 5.145, 0.0], [0.0, 0.0, 61.44]], "symbols": "O O In Nb O O O O Nb In O O O O In Nb O O O O Nb In O O O O In Nb O O O O Nb In O O O O In Nb O O O O Nb In O O O O In Nb O O O O Nb In O O O O In Nb O O O O Nb In O O O O In Nb O O O O Nb In O O O O In Nb O O O O Nb In O O O O In Nb O O O O Nb In O O O O In Nb O O O O Nb In O O O O In Nb O O O O Nb In O O O O In Nb O O O O Nb In O O In P Sr P In In P Sr P In In P Sr P In In P Sr P In In P Sr P In In P Sr P In In P Sr P In In P Sr P In In P Sr P In In P Sr P In In P Sr P In In P Sr P In In P Sr P In In P Sr P In In P Sr P In", "substrate_atoms": 144, "positions_from_the_learned_potential_A": [[-3.46, 7.43, 6.82], [-1.17, 5.45, 6.82], [-4.78, 3.87, 7.41], [-2.31, 6.44, 7.91], [-8.25, 4.9, 8.48], [-1.22, 7.97, 8.48], [-1.27, 5.43, 9.62], [-3.35, 7.44, 9.62], [-7.2, 3.86, 10.11], [0.12, 6.43, 10.86], [-1.02, 8.22, 11.26], [-8.45, 4.65, 11.26], [-3.55, 7.21, 12.6], [-1.07, 5.65, 12.6], [-4.78, 3.86, 12.97], [-2.31, 6.43, 13.78], [-8.23, 4.83, 14.23], [-1.24, 8.03, 14.23], [-1.28, 5.46, 15.4], [-3.34, 7.4, 15.4], [-2.26, 9.0, 15.85], [0.11, 6.43, 16.65], [-1.02, 8.23, 17.02], [-8.45, 4.64, 17.02], [-3.55, 7.21, 18.39], [-1.07, 5.65, 18.39], [-4.78, 3.86, 18.76], [-2.31, 6.43, 19.56], [-8.23, 4.83, 20.01], [-1.24, 8.03, 20.01], [-1.28, 5.46, 21.18], [-3.34, 7.4, 21.18], [-2.26, 9.0, 21.63], [0.11, 6.43, 22.44], [-1.02, 8.23, 22.81], [-8.45, 4.64, 22.81], [-3.54, 7.22, 24.13], [-1.06, 5.62, 24.13], [-4.75, 3.87, 24.48], [-2.29, 6.43, 25.27], [-8.28, 4.83, 25.77], [-1.18, 8.0, 25.73], [-1.26, 5.48, 26.91], [-3.27, 7.43, 26.86], [-2.15, 8.94, 27.36], [0.13, 6.4, 28.23], [-1.03, 8.25, 28.59], [-8.25, 4.52, 28.72], [1.3, 2.28, 6.82], [-6.02, 5.45, 6.82], [-4.69, 9.01, 7.41], [-7.16, 6.44, 7.91], [1.45, 4.9, 8.48], [-6.07, 7.97, 8.48], [-6.12, 5.43, 9.62], [1.41, 2.29, 9.62], [2.49, 3.86, 10.11], [-4.73, 6.43, 10.86], [-5.87, 8.22, 11.26], [1.25, 4.65, 11.26], [1.2, 2.07, 12.6], [-5.92, 5.65, 12.6], [-4.69, 9.0, 12.97], [-7.16, 6.43, 13.78], [1.47, 4.83, 14.23], [-6.08, 8.03, 14.23], [-6.13, 5.46, 15.4], [1.42, 2.26, 15.4], [2.49, 3.86, 15.85], [-4.73, 6.43, 16.65], [-5.87, 8.23, 17.02], [1.25, 4.64, 17.02], [1.2, 2.07, 18.39], [-5.92, 5.65, 18.39], [-4.69, 9.0, 18.76], [-7.16, 6.43, 19.56], [1.47, 4.83, 20.01], [-6.08, 8.03, 20.01], [-6.13, 5.46, 21.18], [1.42, 2.26, 21.18], [2.49, 3.86, 21.63], [-4.73, 6.43, 22.44], [-5.87, 8.23, 22.81], [1.25, 4.64, 22.81], [1.19, 2.1, 24.15], [-5.94, 5.63, 24.12], [-4.72, 8.99, 24.5], [-7.21, 6.38, 25.27], [1.43, 4.81, 25.9], [-5.98, 7.89, 25.84], [-6.15, 5.39, 26.84], [1.41, 2.2, 26.93], [2.49, 3.79, 27.34], [-4.76, 6.47, 27.79], [-5.88, 7.91, 28.66], [1.78, 4.34, 28.91], [-3.55, 2.28, 6.82], [3.68, 5.45, 6.82], [0.06, 3.87, 7.41], [-2.41, 1.29, 7.91], [-3.4, 4.9, 8.48], [-1.32, 2.83, 8.48], [3.58, 5.43, 9.62], [-3.44, 2.29, 9.62], [-2.35, 3.86, 10.11], [0.02, 1.29, 10.86], [-1.11, 3.07, 11.26], [-3.6, 4.65, 11.26], [-3.64, 2.07, 12.6], [3.78, 5.65, 12.6], [0.07, 3.86, 12.97], [2.54, 6.43, 13.78], [-3.38, 4.83, 14.23], [-1.33, 2.89, 14.23], [3.57, 5.46, 15.4], [-3.43, 2.26, 15.4], [-2.36, 3.86, 15.85], [0.02, 1.29, 16.65], [-1.11, 3.08, 17.02], [-3.6, 4.64, 17.02], [-3.64, 2.07, 18.39], [3.78, 5.65, 18.39], [0.07, 3.86, 18.76], [2.54, 6.43, 19.56], [-3.38, 4.83, 20.01], [-1.33, 2.89, 20.01], [3.57, 5.46, 21.18], [-3.43, 2.26, 21.18], [-2.36, 3.86, 21.63], [0.02, 1.29, 22.44], [-1.11, 3.08, 22.81], [-3.6, 4.64, 22.81], [-3.63, 2.04, 24.25], [3.77, 5.67, 24.22], [0.07, 3.87, 24.52], [-2.37, 1.31, 25.42], [-3.47, 4.92, 25.82], [-1.31, 2.93, 25.87], [3.63, 5.36, 26.94], [-3.37, 2.28, 27.08], [-2.36, 3.95, 27.45], [0.1, 1.11, 28.24], [-1.39, 3.52, 28.88], [-3.63, 4.97, 28.66], [-3.23, 2.74, 54.62], [-0.95, 2.01, 53.43], [2.36, 5.42, 51.52], [-3.18, 2.65, 49.56], [-0.91, 1.94, 48.44], [-0.91, 1.94, 45.66], [-3.17, 2.64, 44.54], [2.36, 5.4, 42.61], [-0.94, 1.99, 40.68], [-3.2, 2.69, 39.56], [-3.2, 2.7, 36.79], [-0.94, 1.99, 35.67], [2.38, 5.4, 33.8], [-3.11, 2.62, 31.82], [-0.86, 2.05, 30.61], [-6.08, 5.83, 54.62], [-3.81, 5.1, 53.43], [-5.44, 3.36, 51.52], [-6.03, 5.74, 49.56], [-3.77, 5.03, 48.44], [-3.77, 5.02, 45.66], [-6.03, 5.73, 44.54], [-5.43, 3.35, 42.61], [-3.79, 5.07, 40.68], [-6.05, 5.78, 39.56], [-6.06, 5.79, 36.79], [-3.79, 5.08, 35.67], [-5.43, 3.34, 33.74], [-6.02, 5.76, 31.57], [-3.7, 4.92, 30.77], [-2.18, 6.86, 54.62], [0.09, 6.13, 53.43], [-1.54, 4.39, 51.52], [-2.13, 6.76, 49.56], [0.13, 6.06, 48.44], [0.13, 6.05, 45.66], [-2.13, 6.76, 44.54], [-1.53, 4.38, 42.61], [0.11, 6.1, 40.68], [-2.16, 6.81, 39.56], [-2.16, 6.82, 36.79], [0.11, 6.11, 35.67], [-1.52, 4.38, 33.8], [-2.16, 6.77, 31.75], [0.16, 5.96, 30.84], [0.67, 3.77, 54.62], [-6.66, 8.19, 53.43], [-8.29, 6.45, 51.52], [0.72, 3.68, 49.56], [-6.62, 8.11, 48.44], [-6.62, 8.11, 45.66], [0.72, 3.67, 44.54], [-8.28, 6.43, 42.61], [-6.64, 8.16, 40.68], [0.7, 3.72, 39.56], [0.7, 3.73, 36.79], [-6.65, 8.16, 35.67], [-8.27, 6.41, 33.75], [0.74, 3.63, 31.92], [2.94, 3.17, 30.61], [4.57, 4.8, 54.62], [-2.76, 9.22, 53.43], [-4.39, 7.48, 51.52], [-4.99, 9.85, 49.56], [-2.72, 9.14, 48.44], [-2.72, 9.14, 45.66], [-4.99, 9.85, 44.54], [-4.39, 7.46, 42.61], [-2.75, 9.19, 40.68], [-5.01, 9.9, 39.56], [-5.01, 9.9, 36.79], [-2.75, 9.19, 35.67], [-4.41, 7.44, 33.75], [-5.0, 9.82, 31.86], [-2.78, 9.17, 30.73]], "relaxed_positions_A": [[-3.46, 7.43, 6.82], [-1.17, 5.45, 6.82], [-4.78, 3.87, 7.41], [-2.31, 6.44, 7.91], [-8.25, 4.9, 8.48], [-1.22, 7.97, 8.48], [-1.27, 5.43, 9.62], [-3.35, 7.44, 9.62], [-7.2, 3.86, 10.11], [0.12, 6.43, 10.86], [-1.02, 8.22, 11.26], [-8.45, 4.65, 11.26], [-3.55, 7.21, 12.6], [-1.07, 5.65, 12.6], [-4.78, 3.86, 12.97], [-2.31, 6.43, 13.78], [-8.23, 4.83, 14.23], [-1.24, 8.03, 14.23], [-1.28, 5.46, 15.4], [-3.34, 7.4, 15.4], [-2.26, 9.0, 15.85], [0.11, 6.43, 16.65], [-1.02, 8.23, 17.02], [-8.45, 4.64, 17.02], [-3.55, 7.21, 18.39], [-1.07, 5.65, 18.39], [-4.78, 3.86, 18.76], [-2.31, 6.43, 19.56], [-8.23, 4.83, 20.01], [-1.24, 8.03, 20.01], [-1.28, 5.46, 21.18], [-3.34, 7.4, 21.18], [-2.26, 9.0, 21.63], [0.11, 6.43, 22.44], [-1.02, 8.23, 22.81], [-8.45, 4.64, 22.81], [-3.54, 7.22, 24.12], [-1.06, 5.61, 24.12], [-4.75, 3.87, 24.51], [-2.29, 6.43, 25.28], [-8.27, 4.84, 25.78], [-1.17, 8.0, 25.74], [-1.25, 5.47, 26.9], [-3.27, 7.42, 26.87], [-2.14, 8.94, 27.37], [0.12, 6.38, 28.23], [-1.0, 8.26, 28.59], [-8.25, 4.51, 28.72], [1.3, 2.28, 6.82], [-6.02, 5.45, 6.82], [-4.69, 9.01, 7.41], [-7.16, 6.44, 7.91], [1.45, 4.9, 8.48], [-6.07, 7.97, 8.48], [-6.12, 5.43, 9.62], [1.41, 2.29, 9.62], [2.49, 3.86, 10.11], [-4.73, 6.43, 10.86], [-5.87, 8.22, 11.26], [1.25, 4.65, 11.26], [1.2, 2.07, 12.6], [-5.92, 5.65, 12.6], [-4.69, 9.0, 12.97], [-7.16, 6.43, 13.78], [1.47, 4.83, 14.23], [-6.08, 8.03, 14.23], [-6.13, 5.46, 15.4], [1.42, 2.26, 15.4], [2.49, 3.86, 15.85], [-4.73, 6.43, 16.65], [-5.87, 8.23, 17.02], [1.25, 4.64, 17.02], [1.2, 2.07, 18.39], [-5.92, 5.65, 18.39], [-4.69, 9.0, 18.76], [-7.16, 6.43, 19.56], [1.47, 4.83, 20.01], [-6.08, 8.03, 20.01], [-6.13, 5.46, 21.18], [1.42, 2.26, 21.18], [2.49, 3.86, 21.63], [-4.73, 6.43, 22.44], [-5.87, 8.23, 22.81], [1.25, 4.64, 22.81], [1.19, 2.1, 24.14], [-5.94, 5.63, 24.11], [-4.71, 8.99, 24.54], [-7.2, 6.39, 25.29], [1.45, 4.82, 25.89], [-5.98, 7.9, 25.83], [-6.13, 5.4, 26.85], [1.41, 2.21, 26.94], [2.51, 3.8, 27.36], [-4.75, 6.47, 27.87], [-5.87, 7.96, 28.67], [1.77, 4.4, 28.89], [-3.55, 2.28, 6.82], [3.68, 5.45, 6.82], [0.06, 3.87, 7.41], [-2.41, 1.29, 7.91], [-3.4, 4.9, 8.48], [-1.32, 2.83, 8.48], [3.58, 5.43, 9.62], [-3.44, 2.29, 9.62], [-2.35, 3.86, 10.11], [0.02, 1.29, 10.86], [-1.11, 3.07, 11.26], [-3.6, 4.65, 11.26], [-3.64, 2.07, 12.6], [3.78, 5.65, 12.6], [0.07, 3.86, 12.97], [2.54, 6.43, 13.78], [-3.38, 4.83, 14.23], [-1.33, 2.89, 14.23], [3.57, 5.46, 15.4], [-3.43, 2.26, 15.4], [-2.36, 3.86, 15.85], [0.02, 1.29, 16.65], [-1.11, 3.08, 17.02], [-3.6, 4.64, 17.02], [-3.64, 2.07, 18.39], [3.78, 5.65, 18.39], [0.07, 3.86, 18.76], [2.54, 6.43, 19.56], [-3.38, 4.83, 20.01], [-1.33, 2.89, 20.01], [3.57, 5.46, 21.18], [-3.43, 2.26, 21.18], [-2.36, 3.86, 21.63], [0.02, 1.29, 22.44], [-1.11, 3.08, 22.81], [-3.6, 4.64, 22.81], [-3.62, 2.05, 24.23], [3.77, 5.67, 24.19], [0.07, 3.87, 24.56], [-2.37, 1.3, 25.42], [-3.46, 4.92, 25.83], [-1.31, 2.92, 25.88], [3.66, 5.37, 26.93], [-3.38, 2.26, 27.08], [-2.36, 3.93, 27.45], [0.11, 1.12, 28.24], [-1.39, 3.49, 28.88], [-3.62, 4.94, 28.68], [-3.27, 2.71, 54.64], [-1.0, 1.99, 53.45], [2.31, 5.39, 51.54], [-3.22, 2.62, 49.58], [-0.96, 1.91, 48.46], [-0.96, 1.91, 45.68], [-3.22, 2.62, 44.57], [2.32, 5.38, 42.63], [-0.98, 1.96, 40.7], [-3.24, 2.67, 39.59], [-3.25, 2.67, 36.81], [-0.98, 1.96, 35.69], [2.34, 5.37, 33.82], [-3.14, 2.57, 31.83], [-0.87, 2.01, 30.65], [-6.12, 5.8, 54.64], [-3.85, 5.07, 53.45], [-5.48, 3.33, 51.54], [-6.07, 5.71, 49.58], [-3.81, 5.0, 48.46], [-3.81, 5.0, 45.68], [-6.07, 5.7, 44.57], [-5.48, 3.32, 42.63], [-3.83, 5.04, 40.7], [-6.1, 5.75, 39.59], [-6.1, 5.76, 36.81], [-3.84, 5.05, 35.69], [-5.47, 3.3, 33.76], [-6.06, 5.74, 31.57], [-3.75, 4.86, 30.8], [-2.23, 6.83, 54.64], [0.05, 6.1, 53.45], [-1.58, 4.36, 51.54], [-2.18, 6.74, 49.58], [0.09, 6.03, 48.46], [0.09, 6.02, 45.68], [-2.18, 6.73, 44.57], [-1.58, 4.35, 42.63], [0.06, 6.07, 40.7], [-2.2, 6.78, 39.59], [-2.2, 6.79, 36.81], [0.06, 6.08, 35.69], [-1.58, 4.34, 33.83], [-2.22, 6.75, 31.74], [0.11, 5.93, 30.86], [0.63, 3.74, 54.64], [-6.71, 8.16, 53.45], [-8.34, 6.42, 51.54], [0.68, 3.65, 49.58], [-6.67, 8.09, 48.46], [-6.66, 8.08, 45.68], [0.68, 3.65, 44.57], [-8.33, 6.41, 42.63], [-6.69, 8.13, 40.7], [0.65, 3.7, 39.59], [0.65, 3.7, 36.81], [-6.69, 8.14, 35.69], [-8.32, 6.39, 33.78], [0.69, 3.64, 31.95], [2.9, 3.13, 30.64], [4.53, 4.77, 54.64], [-2.81, 9.19, 53.45], [-4.44, 7.45, 51.54], [-5.03, 9.82, 49.58], [-2.77, 9.11, 48.46], [-2.77, 9.11, 45.68], [-5.03, 9.82, 44.57], [-4.43, 7.44, 42.63], [-2.79, 9.16, 40.7], [-5.06, 9.87, 39.59], [-5.06, 9.88, 36.81], [-2.79, 9.17, 35.69], [-4.45, 7.42, 33.79], [-5.04, 9.79, 31.9], [-2.83, 9.14, 30.76]], "largest_force_eV_per_A": 0.07}, "notes_on_the_results": {"warnings": ["The slab of SrIn₂P₂ carries a field, by which its levels are put 0.61 eV lower at the interface than in its middle. The values are less sure for that.", "Alone, the slab of SrIn₂P₂ has states deep in its gap, as a face that isn't fully reconstructed does. Its bare levels, the dipole and the work may therefore be far from a real surface's, and so may the line-up where the crystals hardly bond.", "The joined cell has next to no gap in r²SCAN, so the offsets depend on how the states there are filled.", "The crystals have begun to react or mix, and the values include that. These atoms have lost at least half of their shortest bonds to their own crystal, and are bonded to the other: 1 O of InNbO₄ (from In to In)."]}, "run_times": ["structure search with the learned potential PET-MAD and D3 (219 atoms): 654 s on 16 vCPUs (AMD EPYC).", "r²SCAN+rVV10 potentials and edges of a bulk crystal in our DFT code, 2 runs (10 to 12 atoms): 7 s each on 16 vCPUs (AMD EPYC, Intel Xeon).", "HSE06 band edges of a bulk crystal in our DFT code, 2 runs (10 to 12 atoms): 7 to 10 s each on 16 vCPUs (AMD EPYC).", "r²SCAN+rVV10 relaxation of a slab in our DFT code, 3 runs (75 to 219 atoms): 64 to 737 s each on 16 vCPUs (AMD EPYC, Intel Xeon).", "r²SCAN+rVV10 single point of a slab in our DFT code, 3 runs (75 to 219 atoms): 69 to 340 s each on 16 vCPUs (AMD EPYC)."]}